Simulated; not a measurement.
{"material": "P4₂/mnm TaO₂(100) on R-3c Al₆Ge₅(10-11)", "family": "metals on semiconductors and insulators", "design": {"substrate": "Al6Ge5", "film": "TaO2", "fit": 1}, "method": "One abrupt interface between two stoichiometric slabs in vacuum, at 0 K, with the film strained to the substrate. Indices are on the axes of each space group's standard setting. Each crystal was relaxed beforehand in r²SCAN+rVV10 in VASP. The learned potential PET-MAD ranked its faces and endings, and with D3 chose the arrangement, and but for magnetic metals and some other magnets set the film's thinning and inner displacements and each slab's far face, which DFT holds as they are. r²SCAN+rVV10 in our DFT code (PAW, 480 eV, dipole correction) relaxed up to 6 Å on each side of the interface, and the same atoms of each slab alone, for up to three pairs of endings. The values are those of the pair with the highest work of separation less the cost of its two cuts, which is the potential's less what the bare slabs gain in DFT. That pair's bare substrate is then looked up in a table, made once beforehand, of the slabs that this library's calculations relaxed for the same cut of that face. The lowest in the same cell and on the same k-mesh is taken, unless one on another mesh, or in a smaller cell that tiles this one, is clearly lower. Any with more paired anions is passed over. The table's slab is run as it stands, in this cell and on this k-mesh, and here it's 0.29 J/m² lower than the search's own. So the work of separation, the substrate's bare levels and the dipole are that slab's. The bare film is the search's own, and may not be its lowest. The field that carries the joined cell's band edges to the interface is still fitted with the search's own slab. Band edges are those of the unstrained bulk crystals in HSE06, plus any spin–orbit shift, lined up by the atoms' potentials in each slab's middle, and followed to the interface along any field there. The spin–orbit shifts of Al₆Ge₅ are from r²SCAN in VASP.", "check_against_measurements": {"summary": "The barriers were compared with published measurements on 249 pairs, whatever face was measured and with a pair's two barriers related by its measured gap, and were 0.45 eV off for electrons and 0.53 for holes (root mean square), with the largest misses on wide gaps. Their differences between two substrates under one metal beat predicting none, though for electrons only narrowly without the gaps of over 5 eV, but those between two metals on one substrate didn't: they were 0.44 eV off against 0.38, though 70% of those measured at 0.2 eV or more had the right sign. The works were compared with those of 62 pairs, mostly from liquid drops on ceramics or glass and then raised by 28% (the median by which the solid metals' calculated surface energies exceed their liquids' measured surface tensions), and were 0.76 J/m² too high on average, most of all on nitrides, SiC and diamond, and their differences were worse than predicting none (1.04 against 0.54 J/m²). The dipole is unchecked. Where two metals' barriers were calculated to differ by 0.65 eV or more, the measured difference was typically a third of that, so a ranking of metals is the calculation's, and may not hold in real contacts. The 25 electron barriers that were calculated at 0.6 eV or less, with 1.5 eV or more for holes, were 0.5 eV too low on average. About a fifth of the library was added after this comparison: most of its magnets, ordered alloys and semimetals, every crystal of over 24 atoms, and those with Pr, Nd or a noble gas. Eleven electron barriers with those metals, seven of them Cr's, were then 0.77 eV off, or 0.43 without Cr on BN, which was 2.2 eV too low. Three more were stopped unfinished.", "properties": {"electron barrier": {"bar": "missed, with an error in a change of substrate of 0.63 eV, against a bar of 0.40 and 1.31 for predicting no change", "least_change_taken_as_resolved": "0.65 eV"}, "hole barrier": {"bar": "missed, with an error in a change of substrate of 0.80 eV, against a bar of 0.40 and 1.71 for predicting no change", "least_change_taken_as_resolved": "0.8 eV"}}, "failed": {"a barrier's change between two metals on one substrate": "an error of 0.44 eV, against a bar of 0.40 and 0.38 for predicting no change", "work of separation": "an error in a change of 1.04 J/m², against a bar of 0.45 and 0.54 for predicting no change"}}, "known_limit": "Against measurements of liquid metals on crystals with a gap, this method's works of separation did worse than predicting no change. They are those of ideal, clean faces, and can be many times the measured ones, above all on diamond, SiC and nitrides.", "warnings": ["Nothing tests how far the two crystals would react in time, or whether this interface could be grown. Other faces, endings or oxygen contents can give very different values."], "caution": "Some of these results are doubtful; see the notes after them.", "substrate": {"formula": "Al6Ge5", "space_group": "R-3c", "lattice_lengths_A": [11.421, 11.421, 11.629], "face": "(10-11)", "cells_in_the_ending": 1, "outer_planes_before_relaxing": "Al, AlGe at 0.8 Å, AlGe at 1.3 Å, Ge at 2.0 Å (the cut goes through a plane of Al₂, and leaves it partly filled, with Al)", "on_the_relaxed_bare_face": "each element's outermost atom lies at a depth of 0.0 Å for Ge and 0.3 Å for Al", "hse06_gap_eV": 0.79, "r2scan_rvv10_gap_without_spin_orbit_coupling_eV": 0.7, "spin_orbit_coupling_included": true, "bare_ionisation_energy_eV": 4.71, "bare_electron_affinity_eV": 3.92}, "film": {"formula": "TaO2", "space_group": "P4_2/mnm", "lattice_lengths_A": [4.948, 4.948, 2.853], "face": "(100)", "cells_in_the_ending": 1, "outer_planes_before_relaxing": "O, Ta at 1.1 Å, O at 2.1 Å, O at 2.5 Å", "on_the_relaxed_bare_face": "each element's outermost atom lies at a depth of 0.0 Å for O and 1.3 Å for Ta", "note": "The lattice lengths are the unstrained crystal's, and the bare levels the strained film's.", "bare_work_function_eV": 4.69}, "fit": "4 cells of TaO₂(100) on 1 of Al₆Ge₅(10-11), with [01-2] along [1-10-1], in 58.1 Å² and 126 atoms; the film is strained by +2.8% and +0.1% in the plane and −2.1% along its normal", "values": {"electron_barrier_eV": 0.66, "hole_barrier_eV": 0.13, "work_of_separation_J_per_m2": 1.58, "shortest_distance_across_A": 1.8, "interface_dipole_eV": 0.11}, "standard_errors": {}, "definitions": {"electron_barrier_eV": "The substrate's conduction edge less the Fermi level.", "hole_barrier_eV": "The Fermi level less the substrate's valence edge.", "work_of_separation_J_per_m2": "The energy to part the interface into two relaxed slabs, with the film still strained.", "shortest_distance_across_A": "The shortest distance between an atom of the substrate and one of the film.", "interface_dipole_eV": "How far joining raises the film's levels against the substrate's, from where a common vacuum level puts them."}, "search": ["the learned potential PET-MAD, with D3's dispersion, relaxed 32 placings, and has a work of separation of 1.73 J/m² for this one, against its own bare slabs", "Al₆Ge₅ ends, before relaxing and in one cell of its face, in Al, AlGe at 0.8 Å, AlGe at 1.3 Å, Ge at 2.0 Å (the cut goes through a plane of Al₂, and leaves it partly filled, with Al)", "TaO₂ ends, before relaxing and in one cell of its face, in O, Ta at 1.1 Å, O at 2.1 Å, O at 2.5 Å"], "other_endings": [], "bonding": "shortest distance across 1.80 Å (O–Al, the film's atom first); contacts within 1.17 times their covalent radii and 0.7 Å of both atoms' shortest: O–Al 6.9 per nm² at 1.80–1.83 Å, Ta–Ge 8.6 per nm² at 2.57–2.89 Å", "structure": {"cell_A": [[7.649, 0.0, 0.0], [-0.878, 7.598, 0.0], [0.0, 0.0, 48.0]], "symbols": "Al Al Ge Ge Al Ge Al Ge Ge Al Al Al Al Ge Ge Al Ge Al Ge Ge Al Al Al Al Ge Ge Al Ge Al Ge Ge Al Al Al Al Ge Ge Al Ge Al Ge Ge Al Al Al Al Ge Ge Al Ge Al Ge Ge Al Al Al Al Ge Ge Al Ge Al Ge Ge Al Al O Ta O O Ta O O Ta O O Ta O O Ta O O Ta O O Ta O O Ta O O Ta O O Ta O O Ta O O Ta O O Ta O O Ta O O Ta O O Ta O O Ta O O Ta O O Ta O O Ta O", "substrate_atoms": 66, "positions_from_the_learned_potential_A": [[6.13, 3.39, 7.29], [4.46, 6.59, 7.43], [6.7, 1.05, 6.92], [3.73, 4.06, 7.23], [1.03, 0.56, 8.33], [-0.39, 5.58, 8.12], [5.07, 4.87, 9.3], [2.4, 2.59, 8.93], [3.46, 6.91, 9.73], [6.18, 1.14, 9.49], [0.39, 3.79, 9.88], [1.08, 6.36, 10.26], [3.82, 1.62, 10.78], [5.85, 3.26, 11.07], [0.32, 0.43, 11.2], [4.15, 5.34, 11.7], [1.82, 4.62, 12.1], [1.3, 2.21, 12.7], [5.86, 6.58, 12.9], [3.54, 0.97, 13.23], [5.13, 3.05, 13.44], [-0.06, 5.07, 13.87], [2.44, 6.19, 14.09], [5.78, 0.61, 14.52], [-0.28, 2.69, 14.73], [4.17, 4.68, 15.06], [1.96, 1.45, 15.26], [0.56, 6.63, 15.86], [5.87, 5.84, 16.46], [2.91, 3.27, 16.67], [5.26, 0.32, 16.99], [7.15, 2.14, 17.21], [1.22, 4.81, 17.64], [2.04, 7.43, 17.86], [4.64, 2.5, 18.29], [6.53, 4.32, 18.5], [1.22, 1.37, 18.83], [5.04, 6.4, 19.03], [2.7, 5.61, 19.63], [2.18, 3.19, 20.23], [6.74, 7.56, 20.43], [4.42, 1.96, 20.76], [6.01, 4.04, 20.97], [0.82, 6.05, 21.4], [3.32, 7.17, 21.63], [6.66, 1.59, 22.06], [0.6, 3.67, 22.27], [5.05, 5.67, 22.59], [2.83, 2.44, 22.8], [2.34, 0.05, 23.39], [6.77, 6.9, 23.91], [3.8, 4.22, 24.18], [6.07, 1.36, 24.53], [0.37, 3.15, 24.74], [2.12, 5.81, 25.04], [3.73, 0.86, 25.55], [5.56, 3.64, 25.81], [-0.18, 5.37, 25.98], [1.97, 2.4, 26.47], [5.73, 7.19, 26.38], [3.45, 6.44, 27.07], [2.78, 3.82, 28.44], [0.44, 0.95, 27.96], [5.25, 3.04, 28.16], [0.55, 5.88, 28.38], [5.42, 0.62, 28.73], [0.69, 1.67, 41.08], [1.98, 0.97, 39.81], [5.11, 6.63, 39.02], [0.12, 7.48, 38.59], [6.87, 0.03, 37.46], [6.31, 5.83, 36.46], [0.2, 1.12, 36.15], [1.97, 0.97, 35.05], [5.04, 6.55, 34.05], [0.14, 7.46, 33.71], [6.1, 7.54, 32.62], [6.28, 5.84, 31.65], [0.23, 1.13, 31.24], [1.92, 0.88, 30.13], [4.85, 6.61, 29.56], [1.95, 7.37, 41.08], [3.23, 6.67, 39.81], [-0.41, 4.73, 39.02], [2.26, 5.58, 38.59], [0.48, 5.73, 37.46], [0.79, 3.93, 36.46], [1.45, 6.82, 36.15], [3.22, 6.66, 35.05], [-0.51, 4.64, 34.04], [2.24, 5.56, 33.73], [0.48, 5.66, 32.61], [0.7, 3.88, 31.62], [1.44, 6.76, 31.23], [2.86, 6.21, 29.8], [-0.41, 4.82, 29.44], [6.21, 3.57, 41.08], [-0.15, 2.87, 39.81], [3.86, 0.93, 39.02], [6.52, 1.78, 38.59], [4.74, 1.93, 37.46], [5.06, 0.13, 36.46], [5.72, 3.02, 36.15], [-0.16, 2.87, 35.05], [3.78, 0.85, 34.06], [6.5, 1.73, 33.68], [4.71, 1.97, 32.62], [5.26, 0.35, 31.83], [5.73, 3.06, 31.26], [-0.25, 2.81, 30.01], [3.79, 0.64, 29.6], [4.08, 5.47, 41.08], [5.36, 4.77, 39.81], [1.73, 2.83, 39.02], [4.39, 3.68, 38.59], [2.61, 3.83, 37.46], [2.92, 2.03, 36.46], [3.58, 4.92, 36.15], [5.36, 4.77, 35.05], [1.64, 2.73, 34.04], [4.32, 3.66, 33.66], [2.43, 3.89, 32.61], [3.0, 2.1, 31.76], [3.52, 4.9, 31.24], [5.3, 4.75, 30.15], [1.78, 2.82, 29.59]], "relaxed_positions_A": [[6.13, 3.39, 7.29], [4.46, 6.59, 7.43], [6.7, 1.05, 6.92], [3.73, 4.06, 7.23], [1.03, 0.56, 8.33], [-0.39, 5.58, 8.12], [5.07, 4.87, 9.3], [2.4, 2.59, 8.93], [3.46, 6.91, 9.73], [6.18, 1.14, 9.49], [0.39, 3.79, 9.88], [1.08, 6.36, 10.26], [3.82, 1.62, 10.78], [5.85, 3.26, 11.07], [0.32, 0.43, 11.2], [4.15, 5.34, 11.7], [1.82, 4.62, 12.1], [1.3, 2.21, 12.7], [5.86, 6.58, 12.9], [3.54, 0.97, 13.23], [5.13, 3.05, 13.44], [-0.06, 5.07, 13.87], [2.44, 6.19, 14.09], [5.78, 0.61, 14.52], [-0.28, 2.69, 14.73], [4.17, 4.68, 15.06], [1.96, 1.45, 15.26], [0.56, 6.63, 15.86], [5.87, 5.84, 16.46], [2.91, 3.27, 16.67], [5.26, 0.32, 16.99], [7.15, 2.14, 17.21], [1.22, 4.81, 17.64], [2.04, 7.43, 17.86], [4.64, 2.5, 18.29], [6.53, 4.32, 18.5], [1.22, 1.37, 18.83], [5.04, 6.4, 19.03], [2.7, 5.61, 19.63], [2.18, 3.19, 20.23], [6.74, 7.56, 20.43], [4.42, 1.96, 20.76], [6.01, 4.04, 20.97], [0.82, 6.05, 21.4], [3.32, 7.17, 21.63], [6.66, 1.59, 22.06], [0.6, 3.67, 22.27], [5.05, 5.67, 22.59], [2.83, 2.44, 22.8], [2.34, 0.05, 23.4], [6.78, 6.89, 23.94], [3.78, 4.23, 24.19], [6.09, 1.36, 24.55], [0.38, 3.14, 24.76], [2.09, 5.79, 25.05], [3.74, 0.81, 25.57], [5.53, 3.64, 25.83], [-0.21, 5.34, 26.02], [1.99, 2.38, 26.52], [5.72, 7.17, 26.41], [3.42, 6.36, 27.09], [2.64, 3.89, 28.49], [0.29, 1.09, 27.98], [5.16, 2.96, 28.16], [0.5, 5.95, 28.39], [5.25, 0.56, 28.63], [0.57, 1.71, 41.09], [1.85, 1.0, 39.82], [4.99, 6.66, 39.03], [-0.0, 7.51, 38.6], [6.75, 0.07, 37.47], [6.18, 5.87, 36.47], [0.07, 1.16, 36.16], [1.84, 1.0, 35.06], [4.88, 6.55, 34.03], [-0.04, 7.46, 33.68], [5.91, 7.62, 32.58], [6.26, 5.95, 31.73], [0.09, 1.15, 31.21], [1.86, 0.89, 30.16], [4.8, 6.67, 29.6], [1.82, 7.41, 41.09], [3.11, 6.7, 39.82], [-0.53, 4.76, 39.03], [2.13, 5.61, 38.6], [0.35, 5.76, 37.47], [0.67, 3.97, 36.47], [1.33, 6.86, 36.16], [3.1, 6.7, 35.06], [-0.65, 4.67, 34.06], [2.11, 5.57, 33.76], [0.43, 5.63, 32.63], [0.55, 3.86, 31.69], [1.31, 6.82, 31.31], [2.77, 6.26, 29.87], [-0.48, 4.89, 29.46], [6.09, 3.61, 41.09], [-0.28, 2.9, 39.82], [3.73, 0.96, 39.03], [6.39, 1.81, 38.6], [4.62, 1.97, 37.47], [4.93, 0.17, 36.47], [5.59, 3.06, 36.16], [-0.29, 2.9, 35.06], [3.63, 0.87, 34.06], [6.36, 1.78, 33.68], [4.53, 2.06, 32.64], [5.09, 0.39, 31.84], [5.58, 3.09, 31.29], [-0.37, 2.96, 30.09], [3.69, 0.72, 29.56], [3.96, 5.51, 41.09], [5.24, 4.8, 39.82], [1.6, 2.86, 39.03], [4.26, 3.71, 38.6], [2.49, 3.87, 37.47], [2.8, 2.07, 36.47], [3.46, 4.96, 36.16], [5.23, 4.8, 35.06], [1.51, 2.74, 34.05], [4.21, 3.69, 33.74], [2.4, 3.88, 32.61], [2.82, 2.02, 31.72], [3.47, 4.9, 31.29], [5.11, 4.72, 30.03], [1.65, 2.88, 29.65]], "largest_force_eV_per_A": 0.076}, "notes_on_the_results": {"warnings": ["Alone, the slab of Al₆Ge₅ has states deep in its gap, as a face that isn't fully reconstructed does. Its bare levels, the dipole and the work may therefore be far from a real surface's, and so may the line-up where the crystals hardly bond.", "The joined cell has rearranged, moving an atom of Al in Al₆Ge₅ by 1.6 Å, and another search could end elsewhere.", "Alone, the slab of Al₆Ge₅ has rearranged, moving an atom of Al by 2.1 Å. Its bare levels are that slab's, and the work is measured against it.", "The method joins the film to the table's slab again only where under 0.5 J/m² of work is left, so this joined cell is the search's own, and may not be the lowest. A lower one would have a higher work, and could have another line-up and dipole.", "The comparison with measurements had each search's own bare slabs and joined cell, so it doesn't test a work that is found this way."]}, "run_times": ["structure search with the learned potential PET-MAD and D3 (126 atoms): 222 s on 16 vCPUs (Intel Xeon).", "r²SCAN+rVV10 potentials and edges of a bulk crystal in our DFT code (22 atoms): 7 s on 16 vCPUs (AMD EPYC).", "HSE06 band edges of a bulk crystal in our DFT code (22 atoms): 8 s on 60 vCPUs (AMD EPYC).", "r²SCAN+rVV10 relaxation of a slab in our DFT code, 3 runs (60 to 126 atoms): 60 to 457 s each on 16 vCPUs (AMD EPYC).", "r²SCAN+rVV10 single point of a slab in our DFT code, 3 runs (60 to 126 atoms): 43 to 174 s each on 16 vCPUs (AMD EPYC, Intel Xeon).", "r²SCAN+rVV10 single point of the table's slab in our DFT code (66 atoms): 45 s on 16 vCPUs (AMD EPYC).", "HSE06 band edges of Al₆Ge₅, at listed points and over the zone, in our DFT code (22 atoms): 22 s on 16 vCPUs (AMD EPYC)."]}